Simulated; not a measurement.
{"property": "how strain changes a point defect's energies", "host": "bixbyite Sc2O3", "formula": "Sc2O3", "defect": "Mg on a site of Sc paired with Mg on a site of Sc", "symbol": "Mg_Sc–Mg_Sc", "method": "Plane-wave PAW DFT, in a supercell of 160 sites with one k-point away from Γ, Gaussian smearing of 0.01 eV and no symmetry, at 0 K and without vibrations, dispersion or spin–orbit coupling. Each charge starts from its own lowest site, structure and spin, which a search of many sites, rebonded shapes and random moves had found in r²SCAN and HSE06, without strain and with an older build. HSE06 relaxed the atoms to 0.005 eV/Å without strain, and to 0.01 at each strain of the series. DD-r²SCAN and r²SCAN each moved the atoms again, without strain. Each method has its own lattice and elastic constants, and its cutoff's middle is 510 eV in HSE06, 570 eV in DD-r²SCAN and 570 eV in r²SCAN. DD-r²SCAN is a dielectric-dependent global hybrid on r²SCAN, whose 23.5% of exact exchange is the inverse of r²SCAN's optical permittivity. Each relaxed cell was searched for lower electronic states. A strained one starts from the unstrained structure and magnetic order, so another form may come lower under strain. Dipoles come from the stress less the perfect supercell's, averaged over the defect's own symmetry. Charged formation energies have Kumagai and Oba's correction, with r²SCAN's static permittivity and its slope in the strain. Their dipoles take the band edge's own slope, in place of the program's estimated offset.", "known_error": "Against measurements, and as a share of their mean size, HSE06 missed the volumes of 12 dopants in Si, Ge, GaAs and diamond by 20% on average, the pressure shifts of 16 levels in Si, Ge, GaAs and InP by 19%, and the traceless dipoles of 6 defects in Si and diamond by 26%, with every clear sign right. Most of those levels' shifts are largely the band's own. No other host was checked, and so no oxide or nitride.", "definitions": "Strain and stress are positive in tension. The conventional cell's a lies along x and its b in the plane of x and y, and tensors are listed as xx, yy, zz, yz, xz and xy. The elastic dipole is minus the formation energy's slope in the strain, with the atoms' chemical potentials fixed. The relaxation volume is that energy's slope in the pressure, where 1 Å³ is 6.24 meV/GPa. It's the crystal's change of volume at a fixed number of sites. An atom's listed neighbours are only its nearest, and may leave out bonds that are over about a tenth longer. A charged defect's values depend on where its electrons go, and have the Fermi level tied to the valence band's top unless they name the conduction band. Where a strain splits either edge, dipoles and slopes take its mean, while the series takes the highest valence state and the lowest conduction one. Under biaxial strain the crystal is a film on the named plane with a free face, and under uniaxial stress a bar along the named direction with free sides, both by linear elasticity. Slopes are for the printed orientation under each equivalent plane or direction. The series takes at each sign the one that lowers the energy most, as if the defect could turn. Each charge is oriented and turned by itself, so the difference of two charges' printed slopes needn't be a level's. The values hold only for the printed form and its copies under the host's symmetry. Any form on an unlike site or along an unlike bond wasn't strained, though it can lie close in energy and have slopes of the other sign.", "notes": ["At the charge -2: In the search this pair lay above its separated parts at every Fermi level, so it isn't bound, and would last only while they can't move.", "By the search it can also take the charge +1 and +2, at which it wasn't strained."], "host_crystal": {"space_group": "Ia-3", "a_b_c_Å": {"HSE06": [9.825, 9.825, 9.825], "DD-r²SCAN": [9.799, 9.799, 9.799], "r²SCAN": [9.834, 9.834, 9.834]}, "volume_per_atom_Å3": {"HSE06": 11.85, "DD-r²SCAN": 11.76, "r²SCAN": 11.89}, "bulk_modulus_GPa": {"HSE06": 182, "DD-r²SCAN": 192, "r²SCAN": 182}, "elastic_constants_in_HSE06_GPa": {"C11": 292, "C12": 128, "C44": 95}, "band_gap_eV": {"HSE06": 5.71, "DD-r²SCAN": 6.73, "r²SCAN": 4.44}, "gap_under_pressure_meV_per_GPa": {"HSE06": 8.1, "DD-r²SCAN": 8.1, "r²SCAN": 8.3}, "dipole_to_add_per_unit_charge_for_the_conduction_band_in_HSE06_eV": [1.5, 1.5, 1.5, 0.0, 0.0, 0.0]}, "states": [{"charge": 0, "net_spin_μB": 0, "structure_in_HSE06": {"point_group_within_0.1_Å": "1", "in_words": "One Mg has 5 O at 2.08 to 2.13 Å and 1 O at 2.36 Å, and lies on a site of Sc, which in the perfect crystal has 6 neighbours at a mean 2.12 Å. One Mg has 6 O at 2.04 to 2.11 Å, and lies 0.22 Å from a site of Sc, which in the perfect crystal has 6 neighbours at a mean 2.12 Å. The host's other largest moves are O by 0.72 Å and O by 0.69 Å.", "nearest_atoms_Å": ["Mg -0.04 -1.55 1.24", "Mg 0.04 1.55 -1.24", "O 1.44 2.44 -0.06", "O 0.55 -0.37 -0.72", "O -1.37 2.44 -2.42", "O -0.93 -2.80 2.63", "O -0.46 -0.38 -1.81", "O 1.35 2.10 -2.80", "O -1.27 -0.10 2.16", "O -1.27 2.10 0.32", "O -1.39 -2.51 -0.06", "O 1.33 -2.85 0.26", "O 1.42 -0.51 2.40"]}, "Bader_charges_and_volumes_in_HSE06": "Mg +1.76 e and 5.0 Å³; Mg +1.75 e and 4.7 Å³; the perfect host's O -1.43 e and 14.1 Å³; the perfect host's Sc +2.14 e and 8.4 Å³", "elastic_dipole_eV": {"HSE06": [-5.2, 3.3, -4.6, -0.5, -3.9, -0.3], "DD-r²SCAN": [-6.2, 2.5, -5.6, -0.7, -4.2, -0.4], "r²SCAN": [-5.5, 2.8, -5.0, -0.6, -4.1, -0.3]}, "relaxation_volume_Å3": {"HSE06": -1.9, "DD-r²SCAN": -2.6, "r²SCAN": -2.3}, "slopes_of_the_formation_energy": {"meV_per_%_of_biaxial_strain": {"(0 0 1)": {"HSE06": -21, "DD-r²SCAN": -13, "r²SCAN": -18}, "(0 1 0)": {"HSE06": 127, "DD-r²SCAN": 140, "r²SCAN": 130}, "(1 0 0)": {"HSE06": -33, "DD-r²SCAN": -24, "r²SCAN": -27}}, "meV_per_%_of_strain_under_uniaxial_stress": {"[1 1 0]": {"HSE06": -4, "DD-r²SCAN": -1, "r²SCAN": -3}, "[1 -1 0]": {"HSE06": -12, "DD-r²SCAN": -10, "r²SCAN": -11}, "[1 0 -1]": {"HSE06": 0, "DD-r²SCAN": 2, "r²SCAN": -1}, "[1 0 1]": {"HSE06": 97, "DD-r²SCAN": 105, "r²SCAN": 100}, "[0 1 -1]": {"HSE06": -19, "DD-r²SCAN": -17, "r²SCAN": -17}, "[0 1 1]": {"HSE06": -6, "DD-r²SCAN": -1, "r²SCAN": -3}}}}, {"charge": -2, "net_spin_μB": 0, "structure_in_HSE06": {"point_group_within_0.1_Å": "1", "in_words": "One Mg has 6 O at 2.11 to 2.17 Å, and lies on a site of Sc, which in the perfect crystal has 6 neighbours at a mean 2.12 Å. One Mg has 6 O at 2.04 to 2.22 Å, and lies on a site of Sc, which in the perfect crystal has 6 neighbours at a mean 2.12 Å.", "nearest_atoms_Å": ["Mg 1.37 -1.21 0.00", "Mg -1.37 1.21 0.00", "O 0.10 0.16 0.96", "O 0.10 2.31 -0.96", "O 0.43 -2.54 1.39", "O -0.01 -2.19 -1.31", "O 2.35 0.07 -1.41", "O 2.80 -0.27 1.30", "O 2.69 -2.63 -0.96", "O -2.16 -0.32 -1.32", "O -2.16 2.78 1.31", "O -2.61 0.05 1.39", "O -2.60 2.41 -1.41"]}, "Bader_charges_and_volumes_in_HSE06": "Mg +1.76 e and 4.9 Å³; Mg +1.76 e and 4.9 Å³", "elastic_dipole_eV": {"HSE06": [-0.5, -0.7, -0.3, -0.1, 0.4, -0.6], "DD-r²SCAN": [-1.2, -1.4, -1.0, -0.1, 0.5, -0.7], "r²SCAN": [-1.1, -1.3, -0.8, -0.1, 0.4, -0.6]}, "relaxation_volume_Å3": {"HSE06": -0.4, "DD-r²SCAN": -1.0, "r²SCAN": -0.9}, "relaxation_volume_with_the_Fermi_level_at_the_conduction_band_Å3": {"HSE06": -3.0, "DD-r²SCAN": -3.6, "r²SCAN": -3.6}, "slopes_of_the_formation_energy": {"meV_per_%_of_biaxial_strain": {"(0 0 1)": {"HSE06": 10, "DD-r²SCAN": 17, "r²SCAN": 16}, "(0 1 0)": {"HSE06": 2, "DD-r²SCAN": 9, "r²SCAN": 8}, "(1 0 0)": {"HSE06": 6, "DD-r²SCAN": 13, "r²SCAN": 11}}, "meV_per_%_of_strain_under_uniaxial_stress": {"[1 1 0]": {"HSE06": 11, "DD-r²SCAN": 15, "r²SCAN": 13}, "[1 -1 0]": {"HSE06": -4, "DD-r²SCAN": -2, "r²SCAN": -1}, "[1 0 -1]": {"HSE06": 6, "DD-r²SCAN": 9, "r²SCAN": 8}, "[1 0 1]": {"HSE06": -5, "DD-r²SCAN": -3, "r²SCAN": -2}, "[0 1 -1]": {"HSE06": 1, "DD-r²SCAN": 4, "r²SCAN": 4}, "[0 1 1]": {"HSE06": 4, "DD-r²SCAN": 6, "r²SCAN": 5}}}}], "levels": [{"transition": "(0/-2)", "above_the_valence_band_eV": {"HSE06": 1.37, "DD-r²SCAN": 1.8, "r²SCAN": 0.53}, "growth_of_its_distance_from_the_valence_band_meV_per_GPa": {"HSE06": 5, "DD-r²SCAN": 5, "r²SCAN": 4}, "growth_of_its_distance_from_the_conduction_band_meV_per_GPa": {"HSE06": 4, "DD-r²SCAN": 3, "r²SCAN": 4}}], "agreement_of_the_methods": "Each of the defect's volumes and slopes has 3 methods. Of the 16 that aren't close to zero, they agree on every sign, and their range is a median 26% of the largest size. They agree on the order of the charges' volumes.", "series_in_HSE06": {"hydrostatic_pressure": {"volume_change_%": [-1.5, 0.0, 1.5], "pressure_GPa": [2.83, 0.0, -2.64], "band_gap_eV": [5.734, 5.712, 5.69], "charge_0": {"change_in_formation_energy_meV": [-39, 0, 27], "mean_distance_from_Mg_to_its_5_nearest_O_Å": [2.096, 2.11, 2.125], "mean_distance_from_Mg_to_its_6_nearest_O_Å": [2.058, 2.071, 2.083]}, "charge_-2": {"change_in_formation_energy_meV": [-13, 0, 2], "mean_distance_from_Mg_to_its_6_nearest_O_Å": [2.13, 2.144, 2.159]}, "(0/-2)_above_the_valence_band_eV": [1.383, 1.37, 1.358]}, "biaxial_strain_on_(0 0 1)_unless_another_is_named": {"strain_%": [-2.0, -1.0, 0.0, 1.0, 2.0], "stress_GPa": [-6.55, -3.17, 0.0, 2.97, 5.76], "volume_change_per_unit_strain": 1.13, "band_gap_eV": [5.673, 5.697, 5.712, 5.649, 5.582], "rise_of_the_valence_top_beyond_its_mean_slope_meV": [67, 31, 0, 46, 92], "charge_0": {"plane": ["(0 1 0)", "(0 1 0)", null, "(1 0 0)", "(1 0 0)"], "change_in_formation_energy_meV": [-298, -138, 0, -43, -106], "mean_distance_from_Mg_to_its_5_nearest_O_Å": [2.088, 2.099, 2.11, 2.123, 2.136], "mean_distance_from_Mg_to_its_6_nearest_O_Å": [2.058, 2.065, 2.071, 2.081, 2.092]}, "charge_-2": {"plane": ["(0 0 1)", "(0 0 1)", null, "(0 1 0)", "(0 1 0)"], "change_in_formation_energy_meV": [-180, -78, 0, -97, -211], "mean_distance_from_Mg_to_its_6_nearest_O_Å": [2.123, 2.134, 2.144, 2.157, 2.168]}, "(0/-2)_above_the_valence_band_eV": [1.428, 1.4, 1.37, 1.343, 1.318]}, "uniaxial_stress_along_[1 1 0]_unless_another_is_named": {"strain_%": [-1.0, 0.0, 1.0], "stress_GPa": [-2.39, 0.0, 2.29], "volume_change_per_unit_strain": 0.43, "band_gap_eV": [5.704, 5.712, 5.688], "rise_of_the_valence_top_beyond_its_mean_slope_meV": [15, 0, 18], "charge_0": {"direction": ["[1 0 1]", null, "[0 1 -1]"], "change_in_formation_energy_meV": [-102, 0, -24], "mean_distance_from_Mg_to_its_5_nearest_O_Å": [2.103, 2.11, 2.113], "mean_distance_from_Mg_to_its_6_nearest_O_Å": [2.069, 2.071, 2.075]}, "charge_-2": {"direction": ["[1 1 0]", null, "[1 0 1]"], "change_in_formation_energy_meV": [-44, 0, -43], "mean_distance_from_Mg_to_its_6_nearest_O_Å": [2.141, 2.144, 2.149]}, "(0/-2)_above_the_valence_band_eV": [1.399, 1.37, 1.36]}}, "run_times": ["HSE06 relaxation and search for lower states of the perfect supercell, in the DFT code (160 atoms): 33 s on one H200.", "HSE06 relaxation and search for lower states, in the DFT code, 2 runs (160 atoms): 35 to 47 s each on one H100.", "HSE06 relaxations and searches for lower states under strain of the perfect supercell, in the DFT code, 7 runs (160 atoms): 64 to 115 s each on one H200.", "HSE06 relaxations and searches for lower states under strain, in the DFT code, 2 runs (160 atoms): 240 to 400 s each on one H100.", "DD-r²SCAN relaxation and search for lower states of the perfect supercell, in the DFT code (160 atoms): 51 s on one H200.", "DD-r²SCAN relaxation and search for lower states, in the DFT code, 2 runs (160 atoms): 51 to 83 s each on one H100.", "r²SCAN relaxation and search for lower states of the perfect supercell, in the DFT code (160 atoms): 311 s on 8 vCPUs (AMD EPYC).", "r²SCAN relaxation and search for lower states, in the DFT code, 2 runs (160 atoms): 448 to 742 s each on 8 vCPUs (AMD EPYC 9755)."]}